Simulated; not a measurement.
{"formula": "Y6BTe5", "space_group": "C2/m", "property": "orbital make-up of the electronic states", "method": {"name": "r²SCAN+rVV10, with Löwdin's projections of the states", "program": "our DFT code", "known_error": "In our tests on 61 crystals, our DFT code and VASP agreed within 0.05 eV on a centre and 1 point on a share nine times in ten, but another choice of orbitals often changes a share by 10 to 60% of itself, and typically moves a centre by 0.1 eV, or by 0.3 for an early metal's d and 0.7 for a metal's p."}, "notes": ["Our DFT code projects the states on free atoms' orbitals, made orthogonal by Löwdin's method, and our own script averages over energy, so counts and shares are approximate.", "A shell's centre is the mean energy of the middle 80% of its filled states, over all its element's atoms, and its marks are the means around their 10% and 90% points. Its count includes its share of the bonds, so a formally empty shell has one too.", "Energies are from the Fermi level, and states are counted down to −17 eV. A shell may have gaps between its marks, so its centre is a mean and needn't be a level. Weight in a distant band can pull a mark far out, and the centre too.", "Densities of states are of both spins, and are converged to about 5%, except beside narrow peaks and in dips. Those at the Fermi level are averaged over about 0.1 eV, so beside a steep edge they take in its tail.", "The rest of the states lies in shells that aren't named, such as most elements' outer s, or in no orbital, as between the atoms. Most metals' empty p shells aren't projected on, so their neighbours' counts and shares take in part of that weight.", "The d shell of Y is wide enough to take in part of the neighbours' states, so its weight in the filled states and at the Fermi level can be too high.", "These states are calculated without spin–orbit coupling, which would split Te 5p."], "structure": {"cell": {"a": 7.445, "b": 12.795, "c": 7.373, "beta": 109.41}, "sites": [["Y", "4i", 0.2099, 0, 0.7722], ["Y", "8j", 0.2158, 0.1445, 0.2176], ["B", "2a", 0, 0, 0], ["Te", "2d", 0, 0.5, 0.5], ["Te", "4g", 0, 0.336, 0], ["Te", "4h", 0, 0.1795, 0.5]], "relaxed_in": "r²SCAN+rVV10", "starting_structure": "a guess, made by putting other elements into another crystal's structure, and relaxing or resizing it with learned potentials"}, "values": {"filled_shells": {"Y 4d": {"electrons_per_atom": 2.1, "centre_eV": -3.07, "lower_mark_eV": null, "upper_mark_eV": -0.3}, "B 2p": {"electrons_per_atom": 2.7, "centre_eV": -1.65, "lower_mark_eV": -2.3, "upper_mark_eV": -1.5}, "Te 5s": {"electrons_per_atom": 1.6, "centre_eV": -12.52, "lower_mark_eV": -13.0, "upper_mark_eV": -12.0}, "Te 5p": {"electrons_per_atom": 4.6, "centre_eV": -4.16, "lower_mark_eV": -5.4, "upper_mark_eV": -2.9}}, "states_at_the_fermi_level_per_eV_per_atom": 0.49, "mean_states_per_eV_per_atom_in_ranges_from_the_fermi_level": {"−1.5 to 0 eV": 0.2, "−0.3 to 0 eV": 0.41, "0 to 0.3 eV": 0.53, "0 to 1.5 eV": 0.57}, "shares_at_the_fermi_level_percent": {"Y 4d": 87, "Te 5p": 6, "B 2p": 1, "the rest": 5}, "states_at_the_fermi_level_per_eV_per_atom_of_its_element": {"Y 4d": 0.85, "B 2p": 0.08, "Te 5s": 0.005, "Te 5p": 0.069}}, "ground_state": {"method": "r²SCAN+rVV10", "program": "our DFT code", "energy_above_hull_meV_per_atom": 0, "magnetic_order": "none"}, "notes_on_the_results": {"notes": ["Part of Y 4d lies far down, among the s bands, which pull its lower mark down to −8.4 eV, so that isn't given as a value.", "Within 1.5 eV of the Fermi level the density of states, per eV and atom and averaged over about 0.1 eV, is highest (1.06) at the upper end of that range. Within 1.5 eV of the Fermi level it is lowest (0.009) at −1.25 eV."]}, "run_times": {"this_property": ["Our DFT code, r²SCAN+rVV10 single point with density of states (12 atoms, 180 k-points, 1,210-point k-mesh for the density of states): 64 s on 16 vCPUs (AMD EPYC)."]}}